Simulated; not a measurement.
{"material": "amorphous Si₇₄Al₂₆ oxide", "family": "silicate, aluminate and oxynitride glasses", "design": {"Al": 26, "Mg": 0, "Sr": 0, "La": 0, "Y": 0, "Sc": 0, "Ta": 0, "Ti": 0, "nitrogen": 0}, "nominal_atomic_percent": {"Si": 25.78, "Al": 9.06, "O": 65.16}, "method": "One small cell of this glass, which a learned potential quenched from the melt. r²SCAN in the DFT code relaxed the atoms without spin, in a cell whose volume the potential had set, and HSE06 was run on the result. A gap lies between a cell's highest filled and lowest empty levels at Γ, so tail and defect states count. The formation energy is from the elements' crystals and O₂ and N₂ molecules, with no correction. The quench is many orders of magnitude faster than any real melt's, and the glass has no hydrogen or pores, so a deposited film may be denser or lighter. This composition may crystallise or unmix when it is really melted.", "check_against_measurements": "None of these values has been checked against measurements.", "atoms_in_the_cell": {"Al": 6, "O": 51, "Si": 21}, "shows_crystalline_order": false, "formation_energy_ev_per_atom": -2.951, "r2scan_gap_ev": 5.201, "hse06_gap_ev": 6.321, "relaxation": {"converged": true, "steps": 10, "energy_change_ev": -0.113, "largest_force_left_ev_per_angstrom": 0.024}, "structure_from_the_learned_potential": {"cubic_cell_side_angstrom": 10.452, "positions_angstrom": {"Al": [[6.016, 6.489, 0.303], [9.002, 6.112, 1.162], [10.449, 3.897, 0.432], [7.97, 2.91, 1.974], [9.822, 9.573, 5.353], [9.485, 0.792, 10.394]], "O": [[4.082, 0.924, 6.702], [4.839, 4.936, 3.744], [10.433, 3.463, 5.09], [3.642, 2.945, 2.527], [3.7, 8.82, 6.334], [0.705, 7.957, 9.054], [8.942, 4.224, 1.267], [5.149, 7.467, 4.421], [4.427, 9.722, 8.726], [5.625, 0.308, 0.282], [1.74, 4.585, 3.453], [9.94, 10.399, 1.406], [5.748, 2.717, 9.506], [6.014, 6.541, 2.026], [5.865, 8.092, 10.136], [2.393, 6.879, 0.256], [2.02, 10.15, 8.003], [1.035, 3.284, 7.886], [6.473, 4.835, 8.116], [10.033, 10.318, 9.016], [1.469, 3.405, 1.108], [2.122, 4.735, 6.06], [9.073, 4.466, 8.316], [3.711, 9.097, 0.827], [10.066, 0.751, 4.974], [1.25, 2.018, 3.338], [6.33, 3.132, 2.448], [8.837, 6.214, 2.965], [9.099, 1.942, 7.351], [1.444, 8.643, 1.985], [0.189, 6.169, 4.894], [4.984, 5.227, 10.152], [9.484, 7.818, 1.127], [1.817, 5.669, 8.489], [5.439, 10.118, 4.858], [9.979, 8.618, 3.663], [8.535, 7.72, 5.318], [9.999, 2.506, 9.793], [7.721, 6.003, 10.193], [3.475, 7.044, 2.584], [0.075, 5.653, 10.443], [8.164, 6.963, 7.798], [7.868, 1.689, 0.562], [5.025, 2.382, 4.648], [6.719, 1.405, 6.351], [0.216, 8.924, 6.69], [8.288, 9.76, 6.706], [6.209, 8.24, 6.609], [3.793, 3.978, 8.093], [9.0, 2.283, 3.182], [7.34, 0.66, 8.804]], "Si": [[5.188, 4.182, 8.964], [5.009, 3.36, 3.322], [10.26, 2.1, 4.139], [0.995, 4.733, 4.885], [5.29, 1.128, 5.607], [9.485, 7.027, 4.145], [3.515, 10.021, 7.448], [4.92, 9.37, 10.221], [7.866, 5.551, 8.589], [7.79, 8.108, 6.722], [9.912, 3.048, 8.208], [4.894, 6.463, 3.163], [0.597, 9.351, 8.2], [2.257, 4.375, 7.64], [10.293, 8.921, 1.939], [2.771, 7.919, 1.43], [2.054, 3.225, 2.582], [6.549, 1.411, 10.036], [7.89, 0.849, 7.292], [5.088, 8.642, 5.492], [1.225, 6.575, 9.661]]}}, "structure_relaxed_by_dft": {"cubic_cell_side_angstrom": 10.452, "positions_angstrom": {"Al": [[5.997, 6.469, 0.25], [9.016, 6.083, 1.127], [10.449, 3.834, 0.468], [7.918, 2.988, 2.083], [9.915, 9.476, 5.246], [9.327, 0.754, 10.284]], "O": [[4.031, 0.956, 6.692], [4.728, 5.025, 3.795], [10.418, 3.421, 5.159], [3.616, 2.925, 2.683], [3.746, 8.847, 6.292], [0.674, 7.881, 8.974], [8.969, 4.234, 1.333], [5.176, 7.595, 4.299], [4.577, 9.75, 8.645], [5.669, 0.274, 0.275], [1.659, 4.551, 3.475], [9.773, 10.368, 1.323], [5.741, 2.694, 9.486], [5.906, 6.532, 1.963], [5.95, 8.074, 10.056], [2.308, 6.88, 0.303], [2.097, 10.043, 8.074], [1.049, 3.269, 7.911], [6.47, 4.802, 8.075], [10.108, 10.285, 8.999], [1.474, 3.347, 1.146], [2.079, 4.758, 6.073], [9.075, 4.445, 8.248], [3.771, 9.032, 0.712], [9.986, 0.683, 4.951], [1.185, 1.984, 3.376], [6.279, 3.299, 2.51], [8.713, 6.278, 2.935], [9.137, 1.918, 7.328], [1.479, 8.858, 1.849], [0.087, 6.125, 4.875], [4.954, 5.211, 10.095], [9.62, 7.742, 1.055], [1.919, 5.638, 8.53], [5.524, 10.196, 4.918], [10.069, 8.568, 3.562], [8.632, 7.907, 5.288], [9.938, 2.492, 9.787], [7.714, 5.953, 10.153], [3.391, 7.113, 2.591], [0.064, 5.561, 10.383], [8.175, 6.908, 7.717], [7.788, 1.793, 0.712], [5.136, 2.474, 4.762], [6.662, 1.375, 6.619], [0.283, 8.956, 6.641], [8.252, 9.723, 6.913], [6.231, 8.16, 6.525], [3.81, 3.915, 8.022], [8.932, 2.332, 3.278], [7.617, 0.747, 9.036]], "Si": [[5.181, 4.159, 8.922], [4.975, 3.443, 3.425], [10.21, 2.079, 4.184], [0.937, 4.712, 4.91], [5.314, 1.178, 5.699], [9.461, 7.038, 4.081], [3.559, 10.017, 7.431], [4.994, 9.345, 10.155], [7.864, 5.513, 8.541], [7.802, 8.122, 6.72], [9.923, 3.034, 8.204], [4.816, 6.518, 3.132], [0.638, 9.308, 8.176], [2.268, 4.36, 7.635], [10.315, 8.942, 1.827], [2.752, 7.98, 1.388], [2.021, 3.18, 2.641], [6.557, 1.464, 10.136], [7.937, 0.818, 7.415], [5.126, 8.691, 5.446], [1.206, 6.531, 9.654]]}}, "run_times": ["a learned potential's quench at 7 K/ps in LAMMPS, 4 melts to a run, 4 runs (399 atoms): 3,717 to 4,212 s each on 4 vCPUs (AMD EPYC).", "a learned potential's quench of 6 small cells in LAMMPS (83 atoms): 303 s on 4 vCPUs (AMD EPYC).", "r²SCAN relaxation, 6 runs (78 to 83 atoms): 21 to 56 s each on 16 vCPUs (AMD EPYC, Intel Xeon).", "r²SCAN single point, 6 runs (78 to 83 atoms): 6 to 12 s each on 16 vCPUs (AMD EPYC, Intel Xeon).", "HSE06 single point, 6 runs (78 to 83 atoms): 12 to 33 s each on 16 vCPUs (AMD EPYC, Intel Xeon)."]}